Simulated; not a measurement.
{"film": "amorphous In–Ga oxide (In:Ga = 1:1)", "defect": "an added N₂ molecule", "series": "N₂ molecules in amorphous In–Ga oxide (In:Ga = 1:1), from site to site", "method": "Plane-wave PAW DFT in our DFT code, at the one k-point (¼, ¼, ¼) and at the film's own fixed lattice. r²SCAN found the structures, with the middle of a smooth cutoff at 330 eV in the searches and then at 540 eV. HSE06, DD-PBE0 and HISS are single points at those structures, at 510 eV. DD-PBE0 has 1/ε∞ = 0.275 of exact exchange, by the film's calculated ε∞, and HISS is a double range-separated hybrid. An even number of electrons was relaxed without spin, and then tested for a lower magnetic state in r²SCAN, but not in the hybrids. \"HSE06, relaxed\" is no single point, but has each structure converged again in HSE06. At each charge DFT relaxed starting structures about the site. Where a first round of those gave a form of the wanted sort, with an even number of electrons, a learned potential proposed more. The lowest form of that sort was taken, which needn't be the lowest in the cell. Where hops were searched, it then settled, step by step, into any lower minimum that it reaches with its charge kept, either over less than 0.2 eV or, if that minimum is no hop away, by a way no higher than its lowest hop. The film wasn't annealed about it. Only whole, neutral N₂ was searched. The first starts lay within about 3.5 Å of the chosen O, and were followed wherever they relaxed to. No dispersion correction was added, which would lower a molecule's energy in the film. Its turning and rattling are treated as harmonic vibrations, which is crude in a wide void. A formation energy counts from the free molecule at rest. The edges are from a 2×2×2 mesh through Γ. Electrons that spread over more than a quarter of the atoms are the band's, and give no value. Atoms' charges and spins, lengths and harmonic wavenumbers are r²SCAN's, the last with all but the defect's own atoms held. A free energy adds the ideal gases, those atoms' modes and an O₂'s spin states, less the chosen O's three modes for each O of the film that those atoms include or replace, and no other change in the film's vibrations or edges. To see whether the glass itself had relaxed, each of r²SCAN's forms was undone and relaxed, which can miss a gain. A form one hop away wasn't, and may include one. It's the end of a hop that was recorded, and others may end lower. In, Ga and Zn count as bonded to O, F or N within 2.65, 2.35 and 2.5 Å, and to Cl within 0.35 more. Two anions are bonded within 2.1 Å, or 2.3 with Cl. A metal's count of O leaves out an added O₂. Its bond to O is broken or made if it passes that length by 0.15 Å on both sides. Coordinates are in Å from the middle of the defect's anions, or from the O that has most of a lone hole, as are a form's distances to the chosen site and to other forms. The film's change leaves out any atom that is added or taken out, with its bonds.", "film's_making": "The film is modelled by 8 cubic, periodic and stoichiometric cells of 180 atoms, with no surface and no hydrogen of their own. A learned potential cooled each from a melt, at 10 K/ps from 1,900 to 700 K, at no pressure. r²SCAN relaxed the cells to zero pressure, though a cube keeps a shear stress of about 1 GPa, and aged them: it put a vacancy (neutral, and +2) or a proton at each O, or a hydride beside each metal atom, relaxed, undid that and relaxed again, and kept any form that was over 0.04 eV lower with no O–O or metal–metal bond. A wider search can still find lower ones. A sputtered or ALD film isn't made so, and its structure may differ.", "known_errors": "At 30 sites of ten such defects in three compositions, r²SCAN's search was repeated with up to twice the starts and other random shakes. Of their 55 forms, 51 kept their energy within 0.05 eV. The other four differed by 0.3 to 0.5 eV (20 to 35% of r²SCAN's mean gap), two each way, so a search can miss a lower form. In cells four times as large, relaxed again in r²SCAN at the lower cutoff and with no new search, 55 formation energies moved by 0.13 eV, and 39 levels by 0.12 (root mean squares; both about 9% of that gap). Those of charged added O, of two holes and of two trapped electrons moved by up to 0.5. At the same structures, 16 r²SCAN levels differed in VASP by 0.04 eV, and 47 formation energies by 0.08 (root mean squares; 3 and 6% of that gap).", "lab_check": "No energy or level of this defect in an amorphous film was compared with a measurement, so those and their trends with composition are unchecked.", "cell": {"atoms": "In36 Ga36 O108", "side_Å": 13.16, "film's_density_g/cm³": 6.02}, "site": "cell 8, site 135, an O that was chosen beside its cell's widest void", "cell's_gap_eV": {"r²SCAN": 1.48, "HSE06": 2.55, "DD-PBE0": 3.5, "HISS": 3.57, "HSE06, relaxed": 2.63}, "charges": [{"charge": "0", "starting_structures": "27", "it_is": "an N₂ molecule", "bonds": ["N–N at 1.096 Å"], "its_anions": [{"atom": "N", "its_metals_(and_how_many_O_each_has)": "none", "Bader_charge_e": -0.1}, {"atom": "N", "its_metals_(and_how_many_O_each_has)": "none", "Bader_charge_e": -0.03}], "from_the_chosen_site_Å": 2.06, "film's_change": {"furthest_move": "O by 0.53 Å", "move_over_0.5_Å": "1 O"}, "atoms_within_3.5_Å_xyz": "N 0.38 -0.26 -0.30; N -0.38 0.26 0.30; O 0.01 -2.36 1.00; O 0.54 2.23 1.35; O -1.18 -0.40 -2.43; Ga -0.74 1.36 -2.26; O 1.11 1.71 -2.06; In -1.77 -2.35 -0.01; Ga -1.25 2.57 0.79; O -1.42 2.42 -1.00; O -2.68 -0.82 1.08; O 2.90 0.86 -0.10; O -0.30 -0.09 3.06; In 2.48 -0.02 -2.01; Ga 1.67 -2.70 0.36; In 1.92 2.68 -0.15; Ga 0.36 -1.86 2.79; O 2.69 -1.83 -0.93; Ga 0.79 1.40 3.00", "its_own_atoms'_wavenumbers_cm⁻¹": [2358, 342, 275, 241, 210, 164], "formation_energy_eV": {"r²SCAN": 1.78, "HSE06": 2.14, "DD-PBE0": 2.09, "HISS": 1.93, "HSE06, relaxed": 2.14}, "to_add_for_a_free_energy_eV": {"against": "1 bar of N₂", "100 °C": 0.64}}], "note_on_the_runs": "A run of rough relaxations has up to four, with the time of all and the steps of the longest.", "run_times": ["rough r²SCAN relaxations of a search, in our DFT code, 8 runs (180 to 182 atoms): 120 to 1,284 s each on 4 vCPUs (AMD EPYC, Intel Xeon).", "relaxations with a learned potential, and not DFT (182 atoms): 6 s on one shared H100.", "r²SCAN relaxation and single point, in our DFT code (182 atoms): 698 s on 8 vCPUs (Intel Xeon).", "single points in HSE06, DD-PBE0, HISS, with the search for lower states, in our DFT code (182 atoms): 51 s on one H100.", "HSE06 relaxation and single point, in our DFT code (182 atoms): 25 s on one H100.", "r²SCAN force constants by finite differences, in our DFT code, 2 runs (180 to 182 atoms): 317 to 375 s each on 8 vCPUs (AMD EPYC).", "the molecule N₂ in each method, with its modes, in our DFT code (2 atoms): 189 s on 8 vCPUs (AMD EPYC).", "rough r²SCAN relaxations of a search, in our DFT code (180 atoms): 45 s on 8 vCPUs (AMD EPYC).", "r²SCAN relaxation and single point, in our DFT code (180 atoms): 12 s on one H200.", "single points in HSE06, DD-PBE0, HISS, with the search for lower states, in our DFT code (180 atoms): 46 s on one H200.", "HSE06 relaxation and single point, in our DFT code (180 atoms): 25 s on one H200.", "single points in r²SCAN, HSE06, DD-PBE0, HISS, with the search for lower states, in our DFT code (180 atoms): 130 s on one H200.", "single points in HSE06, with the search for lower states, in our DFT code (180 atoms): 44 s on one H200."]}